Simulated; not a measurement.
{"series": "Reactions of RhCl3 in the gas: insertion at Rh–Cl", "what_changes": "the other molecule", "about": "These values are gathered from the members' own records, and the series may have further members that aren't given here. A pair of members is compared in the methods that have both. The methods disagree on it if two put it in opposite orders, each by more than any stated margin, and it's otherwise too close to tell if one is within that margin. Signs are counted likewise. A percentage is null where the mean size is within the margin. Agreement between methods doesn't show that they're right.", "quantities": [{"quantity": "the reaction's enthalpy at 298 K, in kJ/mol", "methods_and_checks": ["Single points in def2-TZVPD in PySCF, on ωB97X-D3(BJ) structures (or in a few cases ωB97X-V's) that the learned potential OrbMol-v2 proposed, with harmonic thermal terms. Each is one reaction of free molecules in the gas, which was listed by rule, and the pair may react faster in another way. Against measurements on small molecules, ωB97M-V missed three of our five marks. Its reaction enthalpies are off by 7 kJ/mol on average (8%) in 27 cases with no transition metal, which passed, and by 20 (24%) in 14 with one, which missed. Its 16 rates of abstraction are off threefold on average, which passed. Its 12 other rates are off twentyfold, and their changes between like cases by 106%, which missed. The worst are its only two of transition metals: Ti(NMe2)4 with NH3 is ten million times too slow, for no known reason, and Fe(CO)4 with H2, which changes spin, 20,000 times too fast. Its 20 activation energies are off by 7 kJ/mol (42%), which missed. In that order CCSD(T), which lacks that Ti case, is off by 6%, 16%, elevenfold, eightfold and 21%. Four more cases have no calculated rate. Nearly all the rates are of silanes and germanes, and none is of Mo, W, Ru, Rh or Ir, nor of an exchange between centres, a silylation, an addition to an oxo or a transfer of O."], "members": [{"member": "RhCl3 + GeH2 → Rh(GeH2Cl)Cl2 (Rh(GeH2Cl)Cl2 as a triplet)", "note": "Its own record has doubts.", "ωB97M-V": -321.2, "PW6B95-D3(BJ)": -322.1, "PBE0-D3(BJ)": -340.9, "r²SCAN-D4": -341.5}, {"member": "RhCl3 + SiCl2 → Rh(SiCl3)Cl2", "note": "Its own record has doubts.", "ωB97M-V": -314.6, "PW6B95-D3(BJ)": -312.7, "PBE0-D3(BJ)": -325.3, "r²SCAN-D4": -322.0}, {"member": "RhCl3 + SiF2 → Rh(SiClF2)Cl2 (Rh(SiClF2)Cl2 as a triplet)", "note": "Its own record has doubts.", "ωB97M-V": -305.9, "PW6B95-D3(BJ)": -309.4, "PBE0-D3(BJ)": -327.4, "r²SCAN-D4": -337.0}, {"member": "RhCl3 + SiH2 → Rh(SiH2Cl)Cl2 (Rh(SiH2Cl)Cl2 as a triplet)", "note": "Its own record has doubts.", "ωB97M-V": -409.5, "PW6B95-D3(BJ)": -413.8, "PBE0-D3(BJ)": -427.0, "r²SCAN-D4": -423.9}, {"member": "RhCl3 + SiHCl → Rh(SiHCl2)Cl2", "note": "Its own record has doubts.", "ωB97M-V": -372.4, "PW6B95-D3(BJ)": -371.5, "PBE0-D3(BJ)": -382.0, "r²SCAN-D4": -378.5}], "agreement": {"margin": 4.0, "all methods": {"on_each_member's_sign": {"agree": 5, "disagree": 0}, "on_each_pair's_order": {"agree": 9, "disagree": 1}}, "PW6B95-D3(BJ) against ωB97M-V": {"on_each_member's_sign": {"agree": 5, "disagree": 0}, "on_each_pair's_order": {"agree": 9, "disagree": 0, "too_close_to_tell": 1}, "mean_difference": -1.18, "mean_absolute_difference_as_percent_of_the_mean_size": 0.7, "mean_absolute_difference_in_changes_between_members_as_percent_of_their_mean_size": 6.3}, "PBE0-D3(BJ) against ωB97M-V": {"on_each_member's_sign": {"agree": 5, "disagree": 0}, "on_each_pair's_order": {"agree": 9, "disagree": 0, "too_close_to_tell": 1}, "mean_difference": -15.8, "mean_absolute_difference_as_percent_of_the_mean_size": 4.6, "mean_absolute_difference_in_changes_between_members_as_percent_of_their_mean_size": 12.4}, "r²SCAN-D4 against ωB97M-V": {"on_each_member's_sign": {"agree": 5, "disagree": 0}, "on_each_pair's_order": {"agree": 9, "disagree": 1}, "mean_difference": -15.9, "mean_absolute_difference_as_percent_of_the_mean_size": 4.6, "mean_absolute_difference_in_changes_between_members_as_percent_of_their_mean_size": 23.7}}}, {"quantity": "the enthalpy of the fastest path's highest saddle over the free reactants at 298 K, in kJ/mol", "methods_and_checks": ["Single points in def2-TZVPD in PySCF, on ωB97X-D3(BJ) structures (or in a few cases ωB97X-V's) that the learned potential OrbMol-v2 proposed, with harmonic thermal terms. Each is one reaction of free molecules in the gas, which was listed by rule, and the pair may react faster in another way. Against measurements on small molecules, ωB97M-V missed three of our five marks. Its reaction enthalpies are off by 7 kJ/mol on average (8%) in 27 cases with no transition metal, which passed, and by 20 (24%) in 14 with one, which missed. Its 16 rates of abstraction are off threefold on average, which passed. Its 12 other rates are off twentyfold, and their changes between like cases by 106%, which missed. The worst are its only two of transition metals: Ti(NMe2)4 with NH3 is ten million times too slow, for no known reason, and Fe(CO)4 with H2, which changes spin, 20,000 times too fast. Its 20 activation energies are off by 7 kJ/mol (42%), which missed. In that order CCSD(T), which lacks that Ti case, is off by 6%, 16%, elevenfold, eightfold and 21%. Four more cases have no calculated rate. Nearly all the rates are of silanes and germanes, and none is of Mo, W, Ru, Rh or Ir, nor of an exchange between centres, a silylation, an addition to an oxo or a transfer of O."], "members": [{"member": "RhCl3 + SiH2 → Rh(SiH2Cl)Cl2 (Rh(SiH2Cl)Cl2 as a triplet)", "note": "Its own record has doubts.", "ωB97M-V": -404.9, "PW6B95-D3(BJ)": -407.2, "PBE0-D3(BJ)": -414.6, "r²SCAN-D4": -412.4}, {"member": "RhCl3 + SiHCl → Rh(SiHCl2)Cl2", "note": "Its own record has doubts.", "ωB97M-V": -372.1, "PW6B95-D3(BJ)": -372.1, "PBE0-D3(BJ)": -381.7, "r²SCAN-D4": -379.8}], "agreement": {"margin": 4.0, "all methods": {"on_each_member's_sign": {"agree": 2, "disagree": 0}, "on_each_pair's_order": {"agree": 1, "disagree": 0}}, "PW6B95-D3(BJ) against ωB97M-V": {"on_each_member's_sign": {"agree": 2, "disagree": 0}, "on_each_pair's_order": {"agree": 1, "disagree": 0}, "mean_difference": -1.15, "mean_absolute_difference_as_percent_of_the_mean_size": 0.3, "mean_absolute_difference_in_changes_between_members_as_percent_of_their_mean_size": 7.0}, "PBE0-D3(BJ) against ωB97M-V": {"on_each_member's_sign": {"agree": 2, "disagree": 0}, "on_each_pair's_order": {"agree": 1, "disagree": 0}, "mean_difference": -9.65, "mean_absolute_difference_as_percent_of_the_mean_size": 2.5, "mean_absolute_difference_in_changes_between_members_as_percent_of_their_mean_size": 0.3}, "r²SCAN-D4 against ωB97M-V": {"on_each_member's_sign": {"agree": 2, "disagree": 0}, "on_each_pair's_order": {"agree": 1, "disagree": 0}, "mean_difference": -7.6, "mean_absolute_difference_as_percent_of_the_mean_size": 2.0, "mean_absolute_difference_in_changes_between_members_as_percent_of_their_mean_size": 0.6}}}]}